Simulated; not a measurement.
{"subject": "a clean grain boundary", "material": "TiC (rock salt)", "boundary": "Σ7 (321)[-111] symmetric tilt boundary", "method": "Plane-wave PAW DFT in our DFT code, at 0 K, without vibrations or spin–orbit coupling. The cell is a periodic bicrystal of 84 atoms, with two equivalent boundaries about 12 Å apart. r²SCAN relaxed its atoms (to 0.01 eV/Å, from a shaken start in place of the program's test for saddles) and its third vector, with the other two held at r²SCAN's bulk lattice. The boundary's energy is the bicrystal's excess over the perfect crystal, on the same k-points in the plane. The work of separation is the energy to part one boundary into two faces in the same repeat, so it has no plastic work and no larger reconstruction. The faces are as the cut leaves them, and may keep part of the boundary. r²SCAN relaxed the faces on a coarser mesh, and their energy is on the bicrystal's. The values in PBEsol and RPBE are single points on r²SCAN's structures, scaled evenly to each method's own bulk volume. The bicrystal's mesh has 94 k-points, a Gaussian smearing of 0.15 eV is extrapolated to none, and the smooth cutoff's middle is 450 eV in r²SCAN, 450 eV in PBEsol and 450 eV in RPBE. The search for lower electronic states was on for these energies.", "search": "Potentials only proposed the structures. 3,763 trials, many with annealing, varied the grains' slide and the boundary's number of atoms, in repeats of up to 2 coincidence cells, at the crystal's own composition. Most ran on the learned potential NEP89, and the learned potential PET-MAD ranked the best. The first two searches, which were independent, did not end on the same energy. r²SCAN relaxed 4 candidates, and this is the lowest that ended soundly, or the simplest within 0.003 J/m² plus 0.7% of it. The cut is the weakest that the potential found among 70 flat and wavy ones, with the two weakest compared in r²SCAN.", "lab_check": "Our energies of conducting compounds' boundaries have no lab check, as we found no usable measurement.", "our_tests": "These are of samples from all our crystals. Of 62 boundaries searched again, about three times as long and from other seeds, 4 fell by 3 to 5% in energy and no other by over 1%. In 30, grains 1.7 times as thick changed the energy by 1.3% on average (at most 6.5%), and the excess volume by 0.03 Å (10% of its mean). Relaxing 13 again, with no symmetry and the program's own tolerances and test for saddles, left 12 within 0.5%, while one grain of the other transformed. On six, VASP's r²SCAN was within 3% of our DFT code's in the work of separation, and in the energy within 4%, or 0.003 J/m² for a twin of 0.02.", "doubts": ["Its work of separation is an upper bound, as a larger repeat or a further search may find a weaker cut."], "geometry": {"relation": "The upper grain is the lower one turned by 180° about the boundary's normal.", "disorientation_deg": 38.2, "lower_grain's_directions": {"x": "[-111]", "y": "[1-45]"}, "r²SCAN_lattice_constants_A": [4.328, 4.328, 4.328], "in_series": ["symmetric tilt about [-111], at 38.2° (the tilt angle, which is 0° on (110))", "symmetric tilt about [11-2], at 135.6° (the tilt angle, which is 0° on (1-10))"]}, "boundary_energy_J_m2": {"r²SCAN": 2.554, "PBEsol": 2.5, "RPBE": 2.176}, "work_of_separation_J_m2": {"r²SCAN": 3.96, "PBEsol": 4.21, "RPBE": 3.26}, "agreement": "The methods agree on the sign of the boundary's energy, and span 15% of r²SCAN's value. The methods agree on the sign of the work of separation, and span 24% of r²SCAN's value.", "r²SCAN_plain_faces": {"about": "r²SCAN relaxed the perfect crystal's slab, 14 Å thick or more and in its smallest repeat, at the flat cut on this plane that the potential found weakest. Where the grains' planes differ, it's the mean of their two slabs. They weren't rebuilt, and here lie well above the faces that the boundary's own cut leaves. The work to those faces is the work of that cleaving less the boundary's energy.", "work_of_cleaving_the_perfect_crystal_J_m2": 7.9, "work_of_separation_to_those_faces_J_m2": 5.35}, "r²SCAN_form": {"about": "A bond joins unlike atoms within 2.7 Å, so any between like atoms go uncounted. An atom is disturbed if its nearest shells, of twelve or more atoms, lie, as a root mean square, over a tenth of the shortest bond from their places in either grain. A hole's radius is the distance from its middle to the nearest nucleus. Counts are for one boundary.", "excess_volume_A3_per_A2": 0.33, "repeat_in_coincidence_cells": 1, "repeat's_area_A2": 35.0, "the_boundary's_plane_is": "no mirror or glide plane", "disturbed_atoms_per_nm2": 62.8, "net_bonds_missing_per_nm2": 14.3, "bonds_cut_in_separation_per_nm2": 25.7, "shortest_distances_A": {"bicrystal": {"C–C": 1.38, "C–Ti": 1.97, "Ti–Ti": 2.7}, "bulk": {"C–C": 3.06, "C–Ti": 2.16, "Ti–Ti": 3.06}}, "roomiest_hole's_radius_A": {"bicrystal": 2.09, "bulk": 1.87}}, "r²SCAN_sites": {"about": "The 12 most disturbed of the boundary's unlike sites, and then the bulk's.", "columns": ["element", "height_over_the_boundary_A", "in_each_repeat", "bonds", "shortest_bond_A", "mean_bond_A", "voronoi_volume_A3", "bader_charge_e"], "rows": [["C", 0.49, 1, 4, 2.06, 2.19, 10.4, -1.09], ["C", -0.07, 1, 6, 2.16, 2.36, 10.4, -1.18], ["Ti", -0.43, 1, 5, 1.98, 2.08, 11.3, 1.46], ["C", -0.62, 1, 6, 2.09, 2.22, 10.8, -1.86], ["Ti", 0.84, 1, 5, 2.01, 2.15, 11.6, 1.59], ["C", 1.27, 1, 5, 2.12, 2.21, 9.3, -1.29], ["Ti", -0.84, 1, 6, 2.04, 2.21, 12.6, 1.55], ["C", -1.39, 1, 5, 2.04, 2.12, 8.2, -1.3], ["Ti", 1.3, 1, 5, 1.97, 2.14, 11.6, 1.63], ["C", 1.88, 1, 5, 1.97, 2.12, 11.3, -1.68], ["Ti", -1.3, 1, 5, 2.08, 2.18, 12.5, 1.73], ["Ti", 2.03, 1, 6, 2.0, 2.19, 10.8, 1.64], ["Ti", "bulk", null, 6, 2.16, 2.16, 10.1, 1.79], ["C", "bulk", null, 6, 2.16, 2.16, 10.1, -1.79]]}, "r²SCAN_other_forms": [{"repeat_in_coincidence_cells": 2, "boundary_energy_J_m2": 2.667, "excess_volume_A3_per_A2": 0.22}, {"repeat_in_coincidence_cells": 1, "boundary_energy_J_m2": 2.724, "excess_volume_A3_per_A2": 0.22}], "r²SCAN_structure": {"about": "The relaxed bicrystal, in Cartesian Å. One boundary lies at z = 12.47, and the other at about 0.", "cell": [[4.997, 4.674, 0.0], [-2.499, 4.674, 0.0], [0.0, 0.0, 24.95]], "atoms": ["C 0.05 2.63 0.49", "Ti 3.86 4.62 0.84", "C 0.25 1.51 1.27", "Ti 1.54 6.39 1.30", "C 2.61 7.94 1.88", "Ti 1.50 3.13 2.03", "C 2.64 4.92 2.41", "Ti -1.13 4.88 2.51", "C 0.20 6.55 3.02", "Ti 3.90 6.61 3.09", "C 0.17 3.56 3.58", "Ti 1.42 8.24 3.68", "C 0.18 0.55 4.17", "Ti 1.41 5.23 4.20", "C 2.67 6.90 4.77", "Ti 1.42 2.21 4.81", "C 2.67 3.89 5.35", "Ti -1.08 3.89 5.37", "C 0.17 5.56 5.93", "Ti 3.91 5.56 5.94", "C 0.17 2.55 6.51", "Ti 1.42 7.23 6.52", "Ti 1.42 4.22 7.07", "C 2.67 8.90 7.10", "Ti -1.08 5.89 7.63", "C 2.68 5.89 7.67", "Ti -1.09 2.88 8.22", "C 2.66 2.89 8.25", "Ti 3.93 4.57 8.81", "C 0.16 4.55 8.82", "Ti 1.41 6.22 9.35", "C 0.16 1.57 9.48", "Ti 1.40 3.21 9.90", "C 2.67 7.89 10.04", "Ti -1.04 4.88 10.45", "C 2.72 4.84 10.59", "C 0.19 6.54 11.08", "Ti 3.91 6.65 11.18", "Ti 1.35 8.13 11.64", "C 0.02 3.65 11.85", "Ti 1.43 5.19 12.04", "C -0.36 6.45 12.40", "C 2.45 6.72 12.97", "Ti -1.36 4.73 13.31", "C 2.25 7.84 13.74", "Ti 0.96 2.96 13.77", "C -0.12 1.41 14.36", "Ti 1.00 6.22 14.51", "C -0.15 4.43 14.89", "Ti 3.63 4.47 14.98", "C 2.30 2.80 15.49", "Ti -1.41 2.74 15.57", "C 2.33 5.79 16.06", "Ti 1.08 1.11 16.16", "C 2.32 8.80 16.65", "Ti 1.08 4.12 16.68", "C -0.17 2.45 17.25", "Ti 1.07 7.14 17.29", "C -0.17 5.46 17.83", "Ti 3.57 5.46 17.85", "C 2.33 3.79 18.41", "Ti -1.42 3.79 18.42", "C 2.33 6.80 18.98", "Ti 1.08 2.12 18.99", "Ti 1.08 5.13 19.55", "C -0.17 0.45 19.57", "Ti 3.58 3.46 20.11", "C -0.18 3.46 20.15", "Ti 3.59 6.47 20.70", "C -0.16 6.46 20.72", "Ti -1.43 4.78 21.29", "C 2.34 4.80 21.29", "Ti 1.09 3.13 21.82", "C 2.34 7.78 21.95", "Ti 1.10 6.14 22.38", "C -0.17 1.46 22.52", "Ti 3.54 4.47 22.93", "C -0.22 4.51 23.06", "C 2.31 2.81 23.56", "Ti -1.41 2.69 23.65", "Ti 1.15 1.22 24.11", "C 2.48 5.70 24.33", "Ti 1.07 4.16 24.52", "C 2.86 2.90 24.88"]}, "notes_on_the_results": {"doubts": ["In r²SCAN, PBEsol and RPBE the cleaved cell is spin-polarised."]}, "run_times": ["search for the boundary's low forms, on the learned potential NEP89 (in LAMMPS) and the learned potential PET-MAD, 6 runs: 911 to 1,211 s each on 16 vCPUs (AMD EPYC).", "r²SCAN relaxation of the bulk, in our DFT code (2 atoms): 14 s on 16 vCPUs (AMD EPYC).", "r²SCAN relaxation of one form of the boundary, with single points of it and of the perfect crystal, in our DFT code (168 atoms): 788 s on 32 vCPUs (Intel Xeon).", "r²SCAN relaxation of one form of the boundary, with single points of it and of the perfect crystal, in our DFT code, 3 runs (84 atoms): 174 to 394 s each on 16 vCPUs (AMD EPYC, AMD EPYC 9R45, Intel Xeon).", "r²SCAN single points of the bicrystal and the perfect crystal, in our DFT code (84 atoms): 426 s on 16 vCPUs (AMD EPYC).", "search for the weakest cut, on the learned potential PET-MAD (84 atoms): 96 s on 16 vCPUs (Intel Xeon).", "r²SCAN relaxation and single point of the cleaved cell, in our DFT code, 2 runs (84 atoms): 1,982 to 3,793 s each on 16 vCPUs (Intel Xeon).", "PBEsol relaxation of the bulk, in our DFT code (2 atoms): 14 s on 16 vCPUs (AMD EPYC).", "PBEsol single points of the bicrystal and the perfect crystal, in our DFT code (84 atoms): 20 s on one H100.", "PBEsol single point of the cleaved cell, in our DFT code (84 atoms): 25 s on one H100.", "RPBE relaxation of the bulk, in our DFT code (2 atoms): 12 s on 16 vCPUs (AMD EPYC).", "RPBE single points of the bicrystal and the perfect crystal, in our DFT code (84 atoms): 28 s on one H100.", "RPBE single point of the cleaved cell, in our DFT code (84 atoms): 26 s on one H100.", "r²SCAN single points of the bicrystal and the perfect crystal, in our DFT code, 2 runs (84 to 168 atoms): 47 to 53 s each on one H100.", "search for the perfect crystal's weakest flat cut, on the learned potential PET-MAD (50 atoms): 26 s on 8 vCPUs (Intel Xeon).", "r²SCAN relaxation and single point of the cleaved cell, in our DFT code (50 atoms): 30 s on one H100."]}